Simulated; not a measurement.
{"material": "Pnma SrZnO₂(001) on P-6m2 InSe(0001)", "family": "junctions of semiconductors and insulators", "design": {"substrate": "InSe P-6m2", "film": "SrZnO2", "fit": 1}, "method": "One abrupt interface between two stoichiometric slabs in vacuum, at 0 K, with the film strained to the substrate. Indices are on the axes of each space group's standard setting. Each crystal was relaxed beforehand in r²SCAN+rVV10 in VASP. The learned potential PET-MAD ranked its faces and endings, and with D3 chose the arrangement, and but for magnetic metals and some other magnets set the film's thinning and inner displacements and each slab's far face, which DFT holds as they are. r²SCAN+rVV10 in our DFT code (PAW, 480 eV, dipole correction) relaxed up to 6 Å on each side of the interface, and the same atoms of each slab alone, for up to three pairs of endings. The values are those of the pair with the highest work of separation less the cost of its two cuts, which is the potential's less what the bare slabs gain in DFT. Band edges are those of the unstrained bulk crystals in HSE06, plus any spin–orbit shift from r²SCAN in VASP, lined up by the atoms' potentials in each slab's middle, and followed to the interface along any field there.", "check_against_measurements": {"summary": "The valence offsets were compared with published measurements on 103 pairs, whatever face was measured, and the conduction offsets on 40, many of them derived from measured gaps. They were 0.91 and 0.93 eV off (root mean square). Half of the valence offsets were within 0.38 eV, but 19 missed by over 1 eV, and the worst by 3.9 eV. Sorted afterwards, those with a face that is said to be made neutral by a partly filled plane, or with a warning of a field, did no better than predicting no change, and those with a gap of over 6 eV were about 1.2 eV off. The work and the dipole are unchecked. About a fifth of the library was added after this comparison: most of its magnets, ordered alloys and semimetals, every crystal of over 24 atoms, and those with Pr, Nd or a noble gas.", "properties": {"valence offset": {"bar": "missed, with a mean error in a change of 0.92 eV, against a bar of 0.35 and 1.76 for predicting no change", "least_change_taken_as_resolved": "0.95 eV"}, "conduction offset": {"bar": "missed, with a mean error in a change of 0.70 eV, against a bar of 0.35 and 1.42 for predicting no change", "least_change_taken_as_resolved": "0.95 eV"}}}, "warnings": ["Nothing tests how far the two crystals would react in time, or whether this interface could be grown. Other faces, endings or oxygen contents can give very different values."], "substrate": {"formula": "InSe", "space_group": "P-6m2", "lattice_lengths_A": [4.026, 4.026, 16.891], "face": "(0001)", "cells_in_the_ending": 1, "outer_planes_before_relaxing": "Se, In at 1.3 Å", "on_the_relaxed_bare_face": "each element's outermost atom lies at a depth of 0.0 Å for Se and 1.3 Å for In", "hse06_gap_eV": 1.1, "r2scan_rvv10_gap_without_spin_orbit_coupling_eV": 0.79, "spin_orbit_coupling_included": true, "bare_ionisation_energy_eV": 5.66, "bare_electron_affinity_eV": 4.56}, "film": {"formula": "SrZnO2", "space_group": "Pnma", "lattice_lengths_A": [5.791, 3.333, 11.318], "face": "(001)", "cells_in_the_ending": 1, "outer_planes_before_relaxing": "O, SrZn at 1.0 Å, O₂ at 2.4 Å", "on_the_relaxed_bare_face": "each element's outermost atom lies at a depth of 0.0 Å for O, 0.5 Å for Zn and 0.9 Å for Sr", "note": "The lattice lengths are the unstrained crystal's, and the bare levels the strained film's.", "hse06_gap_eV": 3.86, "r2scan_rvv10_gap_without_spin_orbit_coupling_eV": 2.74, "spin_orbit_coupling_included": true, "bare_ionisation_energy_eV": 5.98, "bare_electron_affinity_eV": 2.12}, "fit": "2 cells of SrZnO₂(001) on 3 of InSe(0001), with [1-10] along [1-100], in 42.1 Å² and 112 atoms; the film is strained by +4.6% and +4.3% in the plane and −2.8% along its normal", "values": {"valence_offset_eV": -0.29, "conduction_offset_eV": 2.46, "work_of_separation_J_per_m2": 0.46, "shortest_distance_across_A": 2.95, "interface_dipole_eV": 0.02, "alignment": "straddling (type I), with the lower conduction edge in InSe and the higher valence edge in InSe"}, "standard_errors": {}, "definitions": {"valence_offset_eV": "The film's valence edge less the substrate's.", "conduction_offset_eV": "The film's conduction edge less the substrate's.", "work_of_separation_J_per_m2": "The energy to part the interface into two relaxed slabs, with the film still strained.", "shortest_distance_across_A": "The shortest distance between an atom of the substrate and one of the film.", "interface_dipole_eV": "How far joining raises the film's levels against the substrate's, from where a common vacuum level puts them."}, "search": ["the learned potential PET-MAD, with D3's dispersion, relaxed 32 placings, and has a work of separation of 0.55 J/m² for this one", "InSe ends, before relaxing and in one cell of its face, in Se, In at 1.3 Å", "SrZnO₂ ends, before relaxing and in one cell of its face, in O, SrZn at 1.0 Å, O₂ at 2.4 Å"], "other_endings": [], "bonding": "shortest distance across 2.95 Å (Zn–Se, the film's atom first); contacts within 1.17 times their covalent radii and 0.7 Å of both atoms' shortest: Sr–Se 4.7 per nm² at 3.59–3.61 Å", "structure": {"cell_A": [[0.0, 6.973, 0.0], [-6.039, -3.487, 0.0], [0.0, 0.0, 67.2]], "symbols": "Se In In Se Se In In Se Se In In Se Se In In Se Se In In Se Se In In Se Se In In Se Se In In Se Se In In Se Se In In Se Se In In Se Se In In Se O Zn Sr O O Sr Zn O O Zn Sr O O Sr Zn O O Zn Sr O O Sr Zn O O Zn Sr O O Sr Zn O O Zn Sr O O Sr Zn O O Zn Sr O O Sr Zn O O Zn Sr O O Sr Zn O O Zn Sr O O Sr Zn O", "substrate_atoms": 48, "positions_from_the_learned_potential_A": [[-4.02, 0.01, 6.93], [-4.02, 2.33, 8.2], [-4.03, 2.32, 10.99], [-4.03, -0.0, 12.26], [-2.01, 1.16, 15.38], [-4.03, -0.0, 16.65], [-4.03, -0.0, 19.44], [-2.01, 1.16, 20.7], [-4.03, -0.0, 23.83], [-4.03, 2.32, 25.09], [-4.03, 2.32, 27.88], [-4.03, -0.0, 29.15], [-2.01, 1.16, 32.27], [-4.04, -0.01, 33.56], [-4.03, -0.0, 36.39], [-1.96, 1.11, 37.53], [-6.03, -3.48, 6.93], [-6.03, -1.16, 8.2], [0.0, 2.32, 10.99], [0.0, 0.0, 12.26], [-4.03, -2.32, 15.38], [0.0, 0.0, 16.65], [0.0, 0.0, 19.44], [-4.03, -2.32, 20.7], [0.0, 0.0, 23.83], [0.0, 2.32, 25.09], [0.0, 2.32, 27.88], [0.0, 0.0, 29.15], [-4.03, -2.32, 32.27], [-6.03, 3.49, 33.49], [-6.0, 3.49, 36.25], [-4.01, 4.61, 37.69], [-2.01, 3.49, 6.93], [-2.01, -1.16, 8.2], [-2.01, 5.81, 10.99], [-2.01, 3.49, 12.26], [0.0, 4.65, 15.38], [-2.01, 3.49, 16.65], [-2.01, 3.49, 19.44], [0.0, 4.65, 20.7], [-2.01, 3.49, 23.83], [-2.01, 5.81, 25.09], [-2.01, 5.81, 27.88], [-2.01, 3.49, 29.15], [0.0, 4.65, 32.27], [-2.02, 3.49, 33.53], [-2.0, 3.47, 36.34], [-0.03, 4.71, 37.59], [-3.82, 4.3, 60.27], [-2.55, -1.38, 59.74], [-5.69, 0.56, 59.4], [-3.34, -0.01, 58.5], [-1.77, 4.24, 58.09], [-4.09, -2.19, 57.1], [-4.01, 1.15, 56.94], [-5.32, -0.07, 56.03], [-2.4, 5.33, 55.09], [-3.75, 4.16, 54.13], [-3.69, 0.58, 54.09], [-6.0, 1.1, 52.9], [-4.49, -1.51, 52.73], [-2.18, 4.94, 51.54], [-5.26, -0.2, 51.5], [-3.91, 0.97, 50.54], [-3.84, 4.36, 49.59], [-2.5, 5.52, 48.63], [-5.57, 0.39, 48.59], [-3.27, -0.14, 47.39], [-1.76, 4.22, 47.23], [-4.06, -2.23, 46.04], [-4.01, 1.16, 46.0], [-5.35, 0.01, 45.04], [-2.43, 5.39, 44.12], [-3.75, 4.18, 43.18], [-3.67, 0.56, 43.02], [-5.99, 1.1, 42.03], [-4.42, -1.63, 41.66], [-2.09, 4.79, 40.68], [-5.2, -0.28, 40.43], [-3.93, 1.0, 39.91], [-0.8, 6.05, 60.27], [-5.57, -3.12, 59.74], [-2.67, 2.31, 59.4], [-0.33, 1.73, 58.5], [-4.79, 2.5, 58.09], [-1.08, -0.45, 57.1], [-0.99, 2.89, 56.94], [-2.3, 1.67, 56.03], [-5.42, 3.59, 55.09], [-0.73, 5.91, 54.13], [-0.67, 2.33, 54.09], [-2.98, 2.84, 52.9], [-1.47, 0.23, 52.73], [-5.2, 3.2, 51.54], [-2.24, 1.55, 51.5], [-0.89, 2.71, 50.54], [-0.82, 6.1, 49.59], [-5.52, 3.78, 48.63], [-2.55, 2.13, 48.59], [-0.25, 1.61, 47.39], [-4.78, 2.48, 47.23], [-1.04, -0.49, 46.04], [-0.99, 2.91, 46.0], [-2.34, 1.75, 45.04], [-5.45, 3.65, 44.12], [-0.73, 5.92, 43.18], [-0.65, 2.31, 43.01], [-2.97, 2.84, 42.02], [-1.39, 0.11, 41.65], [-5.1, 3.04, 40.67], [-2.18, 1.47, 40.43], [-0.91, 2.76, 39.92]], "relaxed_positions_A": [[-4.02, 0.01, 6.93], [-4.02, 2.33, 8.2], [-4.03, 2.32, 10.99], [-4.03, 0.0, 12.26], [-2.01, 1.16, 15.38], [-4.03, 0.0, 16.65], [-4.03, 0.0, 19.44], [-2.01, 1.16, 20.7], [-4.03, 0.0, 23.83], [-4.03, 2.32, 25.09], [-4.03, 2.32, 27.88], [-4.03, 0.0, 29.15], [-2.01, 1.16, 32.27], [-4.04, -0.01, 33.57], [-4.02, 0.02, 36.4], [-1.95, 1.14, 37.53], [-6.03, -3.48, 6.93], [-6.03, -1.16, 8.2], [0.0, 2.32, 10.99], [0.0, 0.0, 12.26], [-4.03, -2.32, 15.38], [0.0, 0.0, 16.65], [0.0, 0.0, 19.44], [-4.03, -2.32, 20.7], [0.0, 0.0, 23.83], [0.0, 2.32, 25.09], [0.0, 2.32, 27.88], [0.0, 0.0, 29.15], [-4.03, -2.32, 32.27], [-6.03, 3.49, 33.49], [-6.02, 3.48, 36.24], [-4.02, 4.62, 37.64], [-2.01, 3.49, 6.93], [-2.01, -1.16, 8.2], [-2.01, 5.81, 10.99], [-2.01, 3.49, 12.26], [0.0, 4.65, 15.38], [-2.01, 3.49, 16.65], [-2.01, 3.49, 19.44], [0.0, 4.65, 20.7], [-2.01, 3.49, 23.83], [-2.01, 5.81, 25.09], [-2.01, 5.81, 27.88], [-2.01, 3.49, 29.15], [0.0, 4.65, 32.27], [-2.02, 3.49, 33.54], [-1.99, 3.49, 36.34], [-0.03, 4.71, 37.59], [-3.81, 4.28, 60.27], [-2.54, -1.4, 59.74], [-5.68, 0.54, 59.4], [-3.33, -0.04, 58.51], [-1.76, 4.22, 58.1], [-4.08, -2.22, 57.11], [-4.0, 1.13, 56.95], [-5.31, -0.1, 56.04], [-2.39, 5.3, 55.09], [-3.73, 4.14, 54.13], [-3.68, 0.56, 54.1], [-5.99, 1.07, 52.9], [-4.47, -1.54, 52.73], [-2.17, 4.92, 51.54], [-5.25, -0.22, 51.5], [-3.9, 0.94, 50.54], [-3.83, 4.33, 49.59], [-2.49, 5.5, 48.63], [-5.56, 0.36, 48.59], [-3.26, -0.16, 47.4], [-1.75, 4.2, 47.24], [-4.05, -2.26, 46.04], [-4.0, 1.14, 46.0], [-5.34, -0.02, 45.04], [-2.43, 5.39, 44.1], [-3.74, 4.17, 43.18], [-3.66, 0.55, 43.05], [-5.98, 1.08, 42.02], [-4.42, -1.63, 41.65], [-2.09, 4.8, 40.69], [-5.21, -0.25, 40.43], [-3.94, 1.01, 39.86], [-0.79, 6.02, 60.27], [-5.56, -3.15, 59.74], [-2.66, 2.28, 59.4], [-0.31, 1.71, 58.51], [-4.78, 2.48, 58.1], [-1.06, -0.47, 57.11], [-0.98, 2.87, 56.95], [-2.29, 1.65, 56.04], [-5.41, 3.56, 55.09], [-0.72, 5.88, 54.13], [-0.66, 2.3, 54.1], [-2.97, 2.82, 52.9], [-1.46, 0.2, 52.73], [-5.19, 3.17, 51.54], [-2.23, 1.52, 51.5], [-0.88, 2.69, 50.54], [-0.81, 6.08, 49.59], [-5.51, 3.75, 48.63], [-2.54, 2.1, 48.59], [-0.24, 1.58, 47.4], [-4.77, 2.45, 47.24], [-1.03, -0.51, 46.04], [-0.98, 2.88, 46.0], [-2.32, 1.72, 45.04], [-5.45, 3.65, 44.11], [-0.71, 5.91, 43.18], [-0.64, 2.29, 43.05], [-2.97, 2.82, 42.01], [-1.39, 0.11, 41.63], [-5.1, 3.05, 40.68], [-2.19, 1.5, 40.45], [-0.92, 2.78, 39.87]], "largest_force_eV_per_A": 0.076}, "notes_on_the_results": {"warnings": ["In the slab of SrZnO₂, the elements' potentials have shifted from the bulk's by amounts that differ by 0.29 eV, and their mean places its edges."]}, "run_times": ["structure search with the learned potential PET-MAD and D3 (112 atoms): 149 s on 16 vCPUs (AMD EPYC).", "r²SCAN+rVV10 potentials and edges of a bulk crystal in our DFT code, 2 runs (8 to 16 atoms): 7 to 10 s each on 16 vCPUs (AMD EPYC, Intel Xeon).", "HSE06 band edges of a bulk crystal in our DFT code, 2 runs (8 to 16 atoms): 8 to 10 s each on 16 vCPUs (AMD EPYC).", "r²SCAN+rVV10 relaxation of a slab in our DFT code, 3 runs (48 to 112 atoms): 48 to 552 s each on 16 vCPUs (AMD EPYC).", "r²SCAN+rVV10 single point of a slab in our DFT code, 3 runs (48 to 112 atoms): 34 to 183 s each on 16 vCPUs (AMD EPYC, Intel Xeon)."]}